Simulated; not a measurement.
{"material": "R-3 ZnGeO₃(0001) on P-42₁m BaSe₃(100)", "family": "junctions of semiconductors and insulators", "design": {"substrate": "BaSe3", "film": "ZnGeO3", "fit": 1}, "method": "One abrupt interface between two stoichiometric slabs in vacuum, at 0 K, with the film strained to the substrate. Indices are on the axes of each space group's standard setting. Each crystal was relaxed beforehand in r²SCAN+rVV10 in VASP. The learned potential PET-MAD ranked its faces and endings, and with D3 chose the arrangement, and but for magnetic metals and some other magnets set the film's thinning and inner displacements and each slab's far face, which DFT holds as they are. r²SCAN+rVV10 in our DFT code (PAW, 480 eV, dipole correction) relaxed up to 6 Å on each side of the interface, and the same atoms of each slab alone, for up to three pairs of endings. The values are those of the pair with the highest work of separation less the cost of its two cuts, which is the potential's less what the bare slabs gain in DFT. Band edges are those of the unstrained bulk crystals in HSE06, plus any spin–orbit shift from r²SCAN in VASP, lined up by the atoms' potentials in each slab's middle, and followed to the interface along any field there.", "check_against_measurements": {"summary": "The valence offsets were compared with published measurements on 103 pairs, whatever face was measured, and the conduction offsets on 40, many of them derived from measured gaps. They were 0.91 and 0.93 eV off (root mean square). Half of the valence offsets were within 0.38 eV, but 19 missed by over 1 eV, and the worst by 3.9 eV. Sorted afterwards, those with a face that is said to be made neutral by a partly filled plane, or with a warning of a field, did no better than predicting no change, and those with a gap of over 6 eV were about 1.2 eV off. The work and the dipole are unchecked. About a fifth of the library was added after this comparison: most of its magnets, ordered alloys and semimetals, every crystal of over 24 atoms, and those with Pr, Nd or a noble gas.", "properties": {"valence offset": {"bar": "missed, with a mean error in a change of 0.92 eV, against a bar of 0.35 and 1.76 for predicting no change", "least_change_taken_as_resolved": "0.95 eV"}, "conduction offset": {"bar": "missed, with a mean error in a change of 0.70 eV, against a bar of 0.35 and 1.42 for predicting no change", "least_change_taken_as_resolved": "0.95 eV"}}}, "known_limit": "Our DFT code often warns that a k-mesh, which is shifted off Γ, lacks the crystal's symmetry. For 107 bulk crystals with that warning, the HSE06 gaps were within 0.1 eV of VASP's. Its effect on the slabs is untested.", "warnings": ["Nothing tests how far the two crystals would react in time, or whether this interface could be grown. Other faces, endings or oxygen contents can give very different values."], "substrate": {"formula": "BaSe3", "space_group": "P-42_1m", "lattice_lengths_A": [7.308, 7.308, 4.229], "face": "(100)", "cells_in_the_ending": 1, "outer_planes_before_relaxing": "Se, BaSe at 1.4 Å, Se at 2.8 Å", "on_the_relaxed_bare_face": "each element's outermost atom lies at a depth of 0.0 Å for Se and 1.7 Å for Ba", "hse06_gap_eV": 1.86, "r2scan_rvv10_gap_without_spin_orbit_coupling_eV": 1.33, "spin_orbit_coupling_included": true, "bare_ionisation_energy_eV": 6.0, "bare_electron_affinity_eV": 4.14}, "film": {"formula": "ZnGeO3", "space_group": "R-3", "lattice_lengths_A": [4.965, 4.965, 13.788], "face": "(0001)", "cells_in_the_ending": 1, "outer_planes_before_relaxing": "Zn, O₃ at 0.8 Å, Ge₂ at 1.8 Å, O₃ at 2.9 Å", "on_the_relaxed_bare_face": "each element's outermost atom lies at a depth of 0.0 Å for Zn, 0.3 Å for O and 1.3 Å for Ge", "note": "The lattice lengths are the unstrained crystal's, and the bare levels the strained film's.", "hse06_gap_eV": 4.46, "r2scan_rvv10_gap_without_spin_orbit_coupling_eV": 3.2, "spin_orbit_coupling_included": true, "bare_ionisation_energy_eV": 7.48, "bare_electron_affinity_eV": 3.02}, "fit": "3 cells of ZnGeO₃(0001) on 2 of BaSe₃(100), with [1-100] along [01-1], in 61.8 Å² and 176 atoms; the film is strained by −1.7% and −1.9% in the plane and +1.4% along its normal", "values": {"valence_offset_eV": -0.97, "conduction_offset_eV": 1.64, "work_of_separation_J_per_m2": 0.48, "shortest_distance_across_A": 2.47, "interface_dipole_eV": 0.52, "alignment": "straddling (type I), with the lower conduction edge in BaSe₃ and the higher valence edge in BaSe₃"}, "standard_errors": {}, "definitions": {"valence_offset_eV": "The film's valence edge less the substrate's.", "conduction_offset_eV": "The film's conduction edge less the substrate's.", "work_of_separation_J_per_m2": "The energy to part the interface into two relaxed slabs, with the film still strained.", "shortest_distance_across_A": "The shortest distance between an atom of the substrate and one of the film.", "interface_dipole_eV": "How far joining raises the film's levels against the substrate's, from where a common vacuum level puts them."}, "search": ["the learned potential PET-MAD, with D3's dispersion, relaxed 32 placings, and has a work of separation of 0.47 J/m² for this one", "BaSe₃ ends, before relaxing and in one cell of its face, in Se, BaSe at 1.4 Å, Se at 2.8 Å", "ZnGeO₃ ends, before relaxing and in one cell of its face, in Zn, O₃ at 0.8 Å, Ge₂ at 1.8 Å, O₃ at 2.9 Å"], "other_endings": [], "bonding": "shortest distance across 2.47 Å (Zn–Se, the film's atom first); contacts within 1.17 times their covalent radii and 0.7 Å of both atoms' shortest: Zn–Se 3.2 per nm² at 2.47–2.55 Å", "structure": {"cell_A": [[4.229, 7.308, 0.0], [-4.229, 7.308, 0.0], [0.0, 0.0, 57.6]], "symbols": "Se Ba Se Se Se Ba Se Se Se Ba Se Se Se Ba Se Se Se Ba Se Se Se Ba Se Se Se Ba Se Se Se Ba Se Se Se Ba Se Se Se Ba Se Se Se Ba Se Se Se Ba Se Se Se Ba Se Se Se Ba Se Se Zn O O O Ge Ge O O O Zn Zn O O O Ge Ge O O O Zn Zn O O O Ge Ge O O O Zn Zn O O O Ge Ge O O O Zn Zn O O O Ge Ge O O O Zn Zn O O O Ge Ge O O O Zn Zn O O O Ge Ge O O O Zn Zn O O O Ge Ge O O O Zn Zn O O O Ge Ge O O O Zn Zn O O O Ge Ge O O O Zn Zn O O O Ge Ge O O O Zn Zn O O O Ge Ge O O O Zn", "substrate_atoms": 56, "positions_from_the_learned_potential_A": [[-2.12, 9.31, 6.86], [0.02, 0.09, 8.57], [0.78, 3.45, 8.16], [2.08, 4.96, 9.56], [-2.06, 8.77, 10.65], [0.02, 3.71, 11.96], [-0.73, 7.35, 12.04], [2.17, 5.91, 13.39], [-2.17, 9.56, 14.25], [0.0, 0.0, 15.64], [0.72, 3.65, 15.64], [2.06, 5.05, 17.04], [-2.06, 8.7, 17.9], [0.0, 3.65, 19.3], [-0.72, 7.31, 19.3], [2.17, 5.91, 20.69], [-2.17, 9.56, 21.55], [0.0, 0.0, 22.95], [0.72, 3.65, 22.95], [2.06, 5.05, 24.35], [-2.06, 8.7, 25.21], [0.01, 3.63, 26.61], [-0.75, 7.29, 26.61], [2.17, 5.88, 27.98], [-2.22, 9.56, 28.94], [0.02, 14.55, 30.1], [0.69, 3.68, 30.33], [2.18, 5.21, 31.4], [2.11, 9.31, 6.86], [0.02, 7.4, 8.57], [0.78, 10.76, 8.16], [-2.15, 4.96, 9.56], [2.17, 8.77, 10.65], [0.02, 11.02, 11.96], [3.5, 7.35, 12.04], [-2.06, 5.91, 13.39], [2.06, 9.56, 14.25], [0.0, 7.31, 15.64], [0.72, 10.96, 15.64], [-2.17, 5.05, 17.04], [2.17, 8.7, 17.9], [-0.0, 10.96, 19.3], [3.5, 7.31, 19.3], [-2.06, 5.91, 20.69], [2.06, 9.56, 21.55], [0.0, 7.31, 22.95], [0.72, 10.96, 22.95], [-2.17, 5.05, 24.35], [2.17, 8.7, 25.21], [0.01, 10.92, 26.59], [3.49, 7.27, 26.57], [-2.05, 5.87, 28.03], [2.07, 9.48, 28.86], [-0.0, 7.29, 30.19], [0.69, 10.94, 30.15], [-2.23, 4.95, 31.59], [-2.57, 8.31, 50.74], [1.63, 2.83, 50.41], [-0.97, 2.55, 50.42], [0.08, 4.94, 50.41], [-1.16, 10.75, 49.44], [0.25, 3.44, 49.28], [1.7, 4.1, 48.28], [0.09, 11.6, 48.28], [-1.05, 9.24, 48.28], [-2.57, 8.31, 47.41], [-1.16, 10.75, 46.57], [-1.22, 2.8, 45.74], [0.43, 5.03, 45.74], [-2.68, 9.8, 45.74], [0.25, 3.44, 44.81], [-2.56, 8.31, 44.53], [-1.1, 4.08, 43.6], [1.48, 4.29, 43.6], [0.37, 1.95, 43.6], [-1.16, 10.75, 42.78], [0.25, 3.44, 41.9], [0.19, 10.11, 41.08], [-2.39, 9.9, 41.08], [-1.27, 12.23, 41.08], [1.66, 5.88, 40.15], [-1.16, 10.75, 39.87], [0.31, 11.39, 38.94], [-1.34, 9.16, 38.94], [1.78, 4.39, 38.94], [0.26, 3.45, 38.12], [-2.57, 8.28, 37.27], [-2.6, 10.06, 36.43], [-0.99, 2.57, 36.4], [0.13, 4.95, 36.46], [-1.14, 10.76, 35.43], [0.25, 3.44, 35.29], [1.69, 4.06, 34.37], [0.08, 11.62, 34.32], [-0.98, 9.26, 34.24], [1.65, 5.83, 33.72], [1.66, 10.74, 50.74], [-2.6, 5.27, 50.41], [-0.97, 12.29, 50.42], [-4.15, 7.37, 50.41], [-1.16, 5.87, 49.44], [0.25, 13.18, 49.28], [-2.53, 6.53, 48.28], [0.09, 6.73, 48.28], [-1.05, 4.36, 48.28], [1.66, 10.75, 47.41], [-1.16, 5.88, 46.57], [3.01, 5.24, 45.74], [-3.79, 7.47, 45.74], [-2.68, 4.93, 45.74], [0.25, 13.18, 44.81], [1.66, 10.75, 44.53], [3.13, 6.52, 43.6], [-2.75, 6.72, 43.6], [0.37, 11.7, 43.6], [-1.16, 5.88, 42.78], [0.25, 13.18, 41.9], [0.19, 5.24, 41.08], [-2.39, 5.03, 41.08], [-1.27, 7.36, 41.08], [-2.57, 8.31, 40.15], [-1.16, 5.88, 39.87], [0.31, 6.52, 38.94], [-1.34, 4.29, 38.94], [-2.45, 6.82, 38.94], [0.25, 13.17, 38.1], [1.68, 10.76, 37.22], [-2.61, 5.26, 36.43], [-0.98, 12.35, 36.44], [-4.09, 7.41, 36.34], [-1.14, 5.88, 35.42], [0.25, 13.19, 35.24], [-2.53, 6.49, 34.26], [0.08, 6.77, 34.24], [-0.99, 4.38, 34.35], [-2.57, 8.33, 34.07], [1.66, 5.87, 50.74], [1.63, 7.7, 50.41], [-0.97, 7.42, 50.42], [0.08, 9.81, 50.41], [3.07, 8.31, 49.44], [0.25, 8.31, 49.28], [1.7, 8.97, 48.28], [0.09, 1.85, 48.28], [3.18, 6.8, 48.28], [1.66, 5.88, 47.41], [3.07, 8.31, 46.57], [-1.22, 7.67, 45.74], [0.43, 9.9, 45.74], [1.54, 7.36, 45.74], [0.25, 8.31, 44.81], [1.66, 5.88, 44.53], [-1.1, 8.95, 43.6], [1.48, 9.16, 43.6], [0.37, 6.82, 43.6], [3.07, 8.31, 42.78], [0.25, 8.31, 41.9], [0.19, 0.36, 41.08], [1.84, 7.47, 41.08], [-1.27, 2.49, 41.08], [1.66, 10.75, 40.15], [3.07, 8.31, 39.87], [0.31, 1.65, 38.94], [2.89, 6.72, 38.94], [1.78, 9.26, 38.94], [0.25, 8.32, 38.09], [1.67, 5.9, 37.24], [1.63, 7.67, 36.35], [-0.99, 7.47, 36.38], [0.14, 9.8, 36.41], [3.06, 8.33, 35.33], [0.28, 8.33, 35.2], [1.68, 8.99, 34.21], [0.05, 1.92, 34.22], [3.22, 6.8, 34.23], [1.67, 10.83, 33.64]], "relaxed_positions_A": [[-2.12, 9.31, 6.86], [0.02, 0.09, 8.57], [0.78, 3.45, 8.16], [2.08, 4.96, 9.56], [-2.06, 8.77, 10.65], [0.02, 3.71, 11.96], [-0.73, 7.35, 12.04], [2.17, 5.91, 13.39], [-2.17, 9.56, 14.25], [0.0, 0.0, 15.64], [0.72, 3.65, 15.64], [2.06, 5.05, 17.04], [-2.06, 8.7, 17.9], [0.0, 3.65, 19.3], [-0.72, 7.31, 19.3], [2.17, 5.91, 20.69], [-2.17, 9.56, 21.55], [0.0, 0.0, 22.95], [0.72, 3.65, 22.95], [2.06, 5.05, 24.35], [-2.06, 8.7, 25.21], [0.0, 3.63, 26.64], [-0.73, 7.31, 26.6], [2.17, 5.91, 27.97], [-2.25, 9.57, 28.95], [-0.01, 14.57, 30.14], [0.61, 3.71, 30.31], [2.15, 5.18, 31.4], [2.11, 9.31, 6.86], [0.02, 7.4, 8.57], [0.78, 10.76, 8.16], [-2.15, 4.96, 9.56], [2.17, 8.77, 10.65], [0.02, 11.02, 11.96], [3.5, 7.35, 12.04], [-2.06, 5.91, 13.39], [2.06, 9.56, 14.25], [0.0, 7.31, 15.64], [0.72, 10.96, 15.64], [-2.17, 5.05, 17.04], [2.17, 8.7, 17.9], [0.0, 10.96, 19.3], [3.5, 7.31, 19.3], [-2.06, 5.91, 20.69], [2.06, 9.56, 21.55], [0.0, 7.31, 22.95], [0.72, 10.96, 22.95], [-2.17, 5.05, 24.35], [2.17, 8.7, 25.21], [0.0, 10.93, 26.63], [3.5, 7.29, 26.56], [-2.06, 5.91, 28.01], [2.05, 9.5, 28.87], [-0.03, 7.29, 30.22], [0.66, 10.97, 30.15], [-2.23, 4.95, 31.59], [-2.56, 8.31, 50.72], [1.64, 2.84, 50.4], [-0.96, 2.55, 50.4], [0.09, 4.94, 50.4], [-1.15, 10.75, 49.42], [0.26, 3.44, 49.26], [1.71, 4.1, 48.26], [0.1, 11.6, 48.26], [-1.04, 9.24, 48.26], [-2.56, 8.32, 47.39], [-1.14, 10.75, 46.56], [-1.21, 2.81, 45.72], [0.45, 5.04, 45.72], [-2.67, 9.8, 45.72], [0.26, 3.45, 44.79], [-2.55, 8.32, 44.51], [-1.08, 4.09, 43.58], [1.49, 4.29, 43.58], [0.38, 1.96, 43.58], [-1.15, 10.76, 42.76], [0.27, 3.45, 41.88], [0.2, 10.11, 41.06], [-2.37, 9.91, 41.06], [-1.26, 12.24, 41.06], [1.67, 5.88, 40.13], [-1.14, 10.75, 39.85], [0.33, 11.4, 38.92], [-1.33, 9.16, 38.92], [1.79, 4.4, 38.92], [0.27, 3.45, 38.11], [-2.56, 8.29, 37.26], [-2.59, 10.07, 36.41], [-0.98, 2.58, 36.38], [0.15, 4.96, 36.43], [-1.13, 10.76, 35.42], [0.27, 3.45, 35.27], [1.71, 4.06, 34.35], [0.09, 11.63, 34.3], [-0.96, 9.27, 34.22], [1.67, 5.84, 33.73], [1.67, 10.75, 50.72], [-2.59, 5.27, 50.4], [-0.96, 12.3, 50.4], [-4.14, 7.38, 50.4], [-1.15, 5.88, 49.42], [0.26, 13.19, 49.26], [-2.52, 6.54, 48.26], [0.1, 6.73, 48.26], [-1.04, 4.37, 48.26], [1.67, 10.75, 47.39], [-1.14, 5.88, 46.56], [3.02, 5.24, 45.72], [-3.78, 7.47, 45.72], [-2.67, 4.93, 45.72], [0.26, 13.19, 44.79], [1.68, 10.75, 44.51], [3.15, 6.52, 43.58], [-2.73, 6.73, 43.58], [0.38, 11.7, 43.58], [-1.15, 5.88, 42.76], [0.27, 13.19, 41.88], [0.2, 5.24, 41.06], [-2.37, 5.04, 41.06], [-1.26, 7.37, 41.06], [-2.56, 8.32, 40.13], [-1.14, 5.88, 39.85], [0.33, 6.52, 38.92], [-1.33, 4.29, 38.92], [-2.44, 6.83, 38.92], [0.26, 13.18, 38.1], [1.69, 10.77, 37.21], [-2.59, 5.26, 36.4], [-0.96, 12.35, 36.42], [-4.07, 7.41, 36.32], [-1.13, 5.88, 35.39], [0.26, 13.19, 35.22], [-2.52, 6.49, 34.23], [0.09, 6.78, 34.21], [-0.97, 4.38, 34.31], [-2.55, 8.34, 34.08], [1.67, 5.88, 50.72], [1.64, 7.71, 50.4], [-0.96, 7.42, 50.4], [0.09, 9.81, 50.4], [3.08, 8.32, 49.42], [0.26, 8.32, 49.26], [1.71, 8.98, 48.26], [0.1, 1.86, 48.26], [3.19, 6.81, 48.26], [1.67, 5.88, 47.39], [3.08, 8.32, 46.56], [-1.21, 7.68, 45.72], [0.45, 9.91, 45.72], [1.56, 7.37, 45.72], [0.26, 8.32, 44.79], [1.68, 5.88, 44.51], [-1.08, 8.96, 43.58], [1.49, 9.16, 43.58], [0.38, 6.83, 43.58], [3.08, 8.32, 42.76], [0.27, 8.32, 41.88], [0.2, 0.37, 41.06], [1.86, 7.47, 41.06], [-1.26, 2.5, 41.06], [1.67, 10.75, 40.13], [3.09, 8.32, 39.85], [0.33, 1.65, 38.92], [2.9, 6.73, 38.92], [1.79, 9.27, 38.92], [0.26, 8.33, 38.09], [1.68, 5.9, 37.22], [1.64, 7.67, 36.33], [-0.98, 7.48, 36.35], [0.16, 9.81, 36.39], [3.08, 8.33, 35.32], [0.29, 8.33, 35.19], [1.7, 8.98, 34.19], [0.07, 1.93, 34.21], [3.24, 6.81, 34.2], [1.69, 10.82, 33.67]], "largest_force_eV_per_A": 0.027}, "run_times": ["structure search with the learned potential PET-MAD and D3 (176 atoms): 598 s on 16 vCPUs (AMD EPYC).", "r²SCAN+rVV10 potentials and edges of a bulk crystal in our DFT code, 2 runs (8 to 10 atoms): 5 to 6 s each on 16 vCPUs (AMD EPYC).", "HSE06 band edges of a bulk crystal in our DFT code, 2 runs (8 to 10 atoms): 23 to 26 s each on 16 vCPUs (AMD EPYC, Intel Xeon).", "r²SCAN+rVV10 relaxation of a slab in our DFT code, 3 runs (56 to 176 atoms): 32 to 533 s each on 16 vCPUs (Intel Xeon).", "r²SCAN+rVV10 single point of a slab in our DFT code, 3 runs (56 to 176 atoms): 104 to 461 s each on 16 vCPUs (Intel Xeon)."]}